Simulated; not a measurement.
{"formula": "Ca7Ni4Ge13", "space_group": "P4/m", "property": "orbital make-up of the electronic states", "method": {"name": "r²SCAN, with Löwdin's projections of the states", "program": "our DFT code", "known_error": "In our tests on 61 crystals, our DFT code and VASP agreed within 0.05 eV on a centre and 1 point on a share nine times in ten, but another choice of orbitals often changes a share by 10 to 60% of itself, and typically moves a centre by 0.1 eV, or by 0.3 for an early metal's d and 0.7 for a metal's p."}, "notes": ["Our DFT code projects the states on free atoms' orbitals, made orthogonal by Löwdin's method, and our own script averages over energy, so counts and shares are approximate.", "A shell's centre is the mean energy of the middle 80% of its filled states, over all its element's atoms, and its marks are the means around their 10% and 90% points. Its count includes its share of the bonds, so a formally empty shell has one too.", "Energies are from the Fermi level, and states are counted down to −12 eV, or −17 for Ge 4s and Ge 4p. A shell may have gaps between its marks, so its centre is a mean and needn't be a level. Weight in a distant band can pull a mark far out, and the centre too.", "Densities of states are of both spins, and are converged to about 5%, except beside narrow peaks and in dips. Those at the Fermi level are averaged over about 0.1 eV, so beside a steep edge they take in its tail.", "The rest of the states lies in shells that aren't named, such as most elements' outer s, or in no orbital, as between the atoms. Most metals' empty p shells aren't projected on, so their neighbours' counts and shares take in part of that weight.", "The empty d shell of Ca is projected on for the shares, and not for the counts.", "The d shell of Ca is wide enough to take in part of the neighbours' states, so its weight at the Fermi level can be too high."], "structure": {"cell": {"a": 10.315, "c": 4.301}, "sites": [["Ca", "1a", 0, 0, 0], ["Ca", "2f", 0, 0.5, 0.5], ["Ca", "4k", 0.334, 0.334, 0.5], ["Ni", "4j", 0.1147, 0.2778, 0], ["Ge", "1c", 0.5, 0.5, 0], ["Ge", "4j", 0.116, 0.7134, 0], ["Ge", "4j", 0.2124, 0.4901, 0], ["Ge", "4k", 0.0692, 0.19, 0.5]], "relaxed_in": "r²SCAN", "starting_structure": "a guess, made by putting other elements into another crystal's structure, and relaxing or resizing it with learned potentials"}, "values": {"filled_shells": {"Ni 3d": {"electrons_per_atom": 8.9, "centre_eV": -2.2, "lower_mark_eV": -3.4, "upper_mark_eV": -1.0}, "Ge 4s": {"electrons_per_atom": 1.6, "centre_eV": -8.43, "lower_mark_eV": -10.7, "upper_mark_eV": -3.9}, "Ge 4p": {"electrons_per_atom": 3.1, "centre_eV": -2.76, "lower_mark_eV": -6.7, "upper_mark_eV": -0.6}}, "states_at_the_fermi_level_per_eV_per_atom": 0.42, "mean_states_per_eV_per_atom_in_ranges_from_the_fermi_level": {"−1.5 to 0 eV": 0.59, "−0.3 to 0 eV": 0.51, "0 to 0.3 eV": 0.32, "0 to 1.5 eV": 0.28}, "shares_at_the_fermi_level_percent": {"Ge 4p": 49, "Ni 3d": 21, "Ca 3d": 19, "Ge 4s": 6, "the rest": 4}, "states_at_the_fermi_level_per_eV_per_atom_of_its_element": {"Ca 3d": 0.28, "Ni 3d": 0.52, "Ge 4s": 0.046, "Ge 4p": 0.38}}, "ground_state": {"method": "r²SCAN", "program": "our DFT code", "energy_above_hull_meV_per_atom": 54, "magnetic_order": "none"}, "notes_on_the_results": {"notes": ["Within 1.5 eV of the Fermi level the density of states, per eV and atom and averaged over about 0.1 eV, is highest (1.00) at the lower end of that range. Within 1.5 eV of the Fermi level it is lowest (0.19) at +1.10 eV."]}, "run_times": {"this_property": ["Our DFT code, r²SCAN single point with density of states, 2 runs (24 atoms, 128 k-points, 735-point k-mesh for the density of states): 54 s to 2.4 min each on 16 vCPUs.", "Of these, the runs added for the analysis of the shells (methods run: r²SCAN) used 14 vCPU-minutes.", "Of these, the runs added for the analysis of the Fermi level (methods run: r²SCAN) used 38 vCPU-minutes.", "A calculation may also rest on runs that weren't added for it."]}}